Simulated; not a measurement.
{"reaction": "Ti(CH3)Cl3 + SiHCl3 → Ti(SiCl3)(CH3)Cl2 + HCl", "what": "Silylation in the gas: the SiCl3 of SiHCl3 takes the place of Cl on Ti, and that leaves with its H.", "about": "One reaction of two uncharged molecules in the gas. The first is a precursor for atomic layer or chemical vapour deposition, a fragment of one or the product of its earlier exchanges, and the other a co-reactant, etchant, by-product or radical that it may meet. Such reactions run where doses overlap, and are only analogues of those on a surface. The reaction was listed by rule, so the same pair may react faster in another way, and its molecules may never have been made. Each is taken as a monomer, though some, such as BH3 and many of Al's, dimerise. Formulas show which atoms are joined, and no multiple bonds.", "method": {"program": "PySCF 2.15.1, in Gaussian basis sets with density fitting. Elements beyond Kr have scalar-relativistic core potentials, and lighter ones no relativity.", "search": "The learned potential OrbMol-v2 searched each molecule's shapes, conformers and spins. It sought the path from random guesses with the bonds half made, and by drawing the free molecules together, and followed each saddle down on both sides. Isomers of one complex are taken to interconvert freely.", "structures": "The lowest few forms of each molecule and the lowest path's saddles were relaxed in ωB97X-D3(BJ), in def2-TZVP with def2-SVP on C and H. So were that path's intermediates, and the reactants' complex and the deepest one where the potential binds them by over 34 kJ/mol, in one whole spin. That functional also gave the harmonic vibrations (by finite differences), the dipoles, the Mayer bond orders and the Hirshfeld charges, whose free atoms are spherical, spin-restricted Hartree–Fock ones.", "energies": "Single points on those structures in def2-TZVPD, with no counterpoise correction. ωB97M-V is the main method, and each molecule has the spin that is lowest in it. Open shells are unrestricted, and so is a singlet saddle, pair's complex or molecule with a partly filled d shell, where ωB97X-D3(BJ) finds that lower. Those states were tested for stability only in that functional, from which the others start. The d⁰ molecules of Cr, Ru and Os were tested too, unless a doubt says otherwise, but are taken as open shells only where all four functionals prefer that by 8 kJ/mol or more, since exact exchange favours it. Other singlet molecules are restricted and untested. r²SCAN has no exact exchange, and usually puts barriers too low. Spin–orbit coupling is left out, but for the levels of free O, OH and halogen atoms, which are from separate first-order PBE0 runs in our DFT code.", "CCSD(T)": "On restricted Hartree–Fock orbitals with a frozen core, in def2-TZVPP, plus MP2's change on going to def2-QZVPP. It isn't extrapolated to a complete basis. Transition metals' outer s and p shells, and the d shells of Ga to Br and In to I, are correlated in these valence bases with no counterpoise correction, which overbinds their saddles and complexes (by up to 26 kJ/mol, or 39%, in a few tests in MP2).", "thermal_terms": "Ideal gases at 1 bar, of rigid rotors with unscaled harmonic vibrations, each in one conformer. The entropy of modes under about 100 cm⁻¹ is damped by Grimme's formula. All the methods share these terms.", "rates": "Transition-state theory from the free reactants over each saddle, with Eckart's tunnelling. That is in series with their meeting, as hard spheres 5 Å across, and with the products' parting, by detailed balance with such a meeting (or for a single product, with its falling apart at kT/h). They're forward rates, in the limit of high pressure, with any complex in a steady state. An error of 10 kJ/mol changes one eightfold at 300 °C. The shared entropies' error can be tenfold too, and isn't in the spread."}, "known_errors": ["Against measurements on small molecules, ωB97M-V missed three of our five marks. Its reaction enthalpies are off by 7 kJ/mol on average (8%) in 27 cases with no transition metal, which passed, and by 20 (24%) in 14 with one, which missed. Its 16 rates of abstraction are off threefold on average, which passed. Its 12 other rates are off twentyfold, and their changes between like cases by 106%, which missed. The worst are its only two of transition metals: Ti(NMe2)4 with NH3 is ten million times too slow, for no known reason, and Fe(CO)4 with H2, which changes spin, 20,000 times too fast. Its 20 activation energies are off by 7 kJ/mol (42%), which missed. In that order CCSD(T), which lacks that Ti case, is off by 6%, 16%, elevenfold, eightfold and 21%. Four more cases have no calculated rate. Nearly all the rates are of silanes and germanes, and none is of Mo, W, Ru, Rh or Ir, nor of an exchange between centres, a silylation, an addition to an oxo or a transfer of O.", "In 47 random cases with a rate, most of them small, a separate search from other random starts gave one over ten times higher in 1 (2%), by 300,000 times, and over ten times lower in 2.", "DFT refines only the potential's lowest saddle for a stage, unless that fails. "], "molecules": {"Ti(CH3)Cl3": {"spin": "singlet", "reacting_bonds": ["Ti–Cl 2.17 Å, order 1.15"], "dipole_D": 1.74, "symmetry_number": 3}, "SiHCl3": {"spin": "singlet", "reacting_bonds": ["H–Si 1.47 Å, order 0.94"], "dipole_D": 0.83, "symmetry_number": 3}, "Ti(SiCl3)(CH3)Cl2": {"spin": "singlet", "reacting_bonds": ["Ti–Si 2.51 Å, order 0.90"], "dipole_D": 2.7, "symmetry_number": 1}, "HCl": {"spin": "singlet", "reacting_bonds": ["H–Cl 1.28 Å, order 0.99"], "dipole_D": 1.26, "symmetry_number": 1}}, "reaction_enthalpy_at_298_K_kJ_mol": {"ωB97M-V": 171.5, "PW6B95-D3(BJ)": 172.2, "PBE0-D3(BJ)": 168.1, "r²SCAN-D4": 187.0, "CCSD(T)": 180.5, "range": "18.9 kJ/mol, 11% of their mean size", "signs": "agree"}, "of_which_zero_point_kJ_mol": -9.8, "reaction_entropy_at_298_K_J_mol_K": -1.5, "ωB97M-V_reaction_free_energy_at_1_bar_kJ_mol": {"100 °C": 173.5, "200 °C": 175.7, "300 °C": 178.0, "400 °C": 180.4}, "paths": [{"whole_spin": "singlet", "tries": 192, "path": "The lowest found. A lower one may exist.", "stages": [{"saddle_between": "the reactants' complex and the products' complex, by descents in DFT", "imaginary_mode_cm-1": "504i", "enthalpy_over_the_free_reactants_at_298_K_kJ_mol": {"ωB97M-V": 196.8, "PW6B95-D3(BJ)": 183.9, "PBE0-D3(BJ)": 170.9, "r²SCAN-D4": 181.6, "CCSD(T)": 194.8, "range": "25.9 kJ/mol, 14% of their mean size", "signs": "agree"}, "of_which_zero_point_kJ_mol": -3.5, "entropy_at_298_K_J_mol_K": -172.6, "parting": ["Ti–Cl 2.46 Å, order 0.63", "H–Si 1.96 Å, order 0.16"], "forming": ["Ti–Si 2.67 Å, order 0.70", "H–Cl 1.44 Å, order 0.54"], "other_bonds_between_the_two": ["Ti–H 1.97 Å, order 0.18"], "charge_on_the_first_reactants_atoms_e": 0.0, "structure_Å": "Ti 0.00 0.00 0.00; C -0.09 0.23 2.03; H 0.39 1.22 1.90; H 0.51 -0.34 2.75; H -1.12 0.38 2.39; Cl -0.40 -1.30 -2.05; Cl 2.13 0.33 -0.33; Cl -1.50 1.52 -0.49; Cl -1.05 -4.01 0.10; Si -0.50 -2.34 1.18; H -0.54 -1.76 -0.69; Cl -1.92 -2.26 2.65; Cl 1.32 -2.83 1.97"}]}], "rates": {"°C": [100, 200, 300, 400], "log10_rate_constant_cm3_per_molecule_and_s": {"ωB97M-V": [-43.0, -37.1, -33.3, -30.5], "PW6B95-D3(BJ)": [-41.2, -35.7, -32.1, -29.5], "PBE0-D3(BJ)": [-39.4, -34.3, -30.9, -28.5], "r²SCAN-D4": [-40.9, -35.5, -31.9, -29.4], "CCSD(T)": [-42.7, -36.9, -33.1, -30.4], "range": [3.6, 2.8, 2.4, 2.0]}, "ωB97M-V_log10_chance_per_collision": [-33.4, -27.6, -23.8, -21.1], "ωB97M-V_limited_at_300_°C_by": "a saddle", "ωB97M-V_tunnelling_factor_at_the_highest_saddle": [1.2, 1.1, 1.1, 1.1]}, "run_times": ["search over shapes, conformers and spins, with the learned potential OrbMol-v2, 4 runs (2 to 11 atoms): 10 to 31 s each on 4 vCPUs (AMD EPYC, Intel Xeon).", "ωB97X-D3(BJ) relaxations and vibrations, and single points in four functionals, in PySCF, 3 runs (5 to 11 atoms): 83 to 1,223 s each on 8 vCPUs (AMD EPYC, Intel Xeon).", "ωB97X-D3(BJ) relaxations and vibrations, and single points in four functionals, in PySCF (2 atoms): 8 s on 4 vCPUs (AMD EPYC).", "search for a reaction's path, with the learned potential OrbMol-v2, 2 runs (13 atoms): 464 to 607 s each on 16 vCPUs (AMD EPYC).", "ωB97X-D3(BJ) saddle search and vibrations, and single points in four functionals, in PySCF (13 atoms): 2,807 s on 16 vCPUs (AMD EPYC).", "CCSD(T) in a triple-zeta basis, and MP2 in that and a quadruple-zeta one, in PySCF (13 atoms): 5,639 s on 32 vCPUs (AMD EPYC).", "CCSD(T) in a triple-zeta basis, and MP2 in that and a quadruple-zeta one, in PySCF (8 atoms): 796 s on 8 vCPUs (AMD EPYC).", "CCSD(T) in a triple-zeta basis, and MP2 in that and a quadruple-zeta one, in PySCF, 2 runs (2 to 5 atoms): 4 to 143 s each on 4 vCPUs (AMD EPYC).", "CCSD(T) in a triple-zeta basis, and MP2 in that and a quadruple-zeta one, in PySCF (11 atoms): 3,302 s on 16 vCPUs (AMD EPYC)."]}